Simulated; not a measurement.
{"material": "Pm-3m LiTl(110) on R3m GeTe(11-20)", "family": "metals on semiconductors and insulators", "design": {"substrate": "GeTe", "film": "LiTl", "fit": 1}, "method": "One abrupt interface between two stoichiometric slabs in vacuum, at 0 K, with the film strained to the substrate. Indices are on the axes of each space group's standard setting. Each crystal was relaxed beforehand in r²SCAN+rVV10 in VASP. The learned potential PET-MAD ranked its faces and endings, and with D3 chose the arrangement, and but for magnetic metals and some other magnets set the film's thinning and inner displacements and each slab's far face, which DFT holds as they are. r²SCAN+rVV10 in our DFT code (PAW, 480 eV, dipole correction) relaxed up to 6 Å on each side of the interface, and the same atoms of each slab alone, for up to three pairs of endings. The values are those of the pair with the highest work of separation less the cost of its two cuts, which is the potential's less what the bare slabs gain in DFT. Band edges are those of the unstrained bulk crystals in HSE06, plus any spin–orbit shift, lined up by the atoms' potentials in each slab's middle, and followed to the interface along any field there. The spin–orbit shifts of GeTe are HSE06's own, on that build. They're how far the whole zone's edges move, against the mean potential, when the coupling is turned on.", "check_against_measurements": {"summary": "The barriers were compared with published measurements on 249 pairs, whatever face was measured and with a pair's two barriers related by its measured gap, and were 0.45 eV off for electrons and 0.53 for holes (root mean square), with the largest misses on wide gaps. Their differences between two substrates under one metal beat predicting none, though for electrons only narrowly without the gaps of over 5 eV, but those between two metals on one substrate didn't: they were 0.44 eV off against 0.38, though 70% of those measured at 0.2 eV or more had the right sign. The works were compared with those of 62 pairs, mostly from liquid drops on ceramics or glass and then raised by 28% (the median by which the solid metals' calculated surface energies exceed their liquids' measured surface tensions), and were 0.76 J/m² too high on average, most of all on nitrides, SiC and diamond, and their differences were worse than predicting none (1.04 against 0.54 J/m²). The dipole is unchecked. Where two metals' barriers were calculated to differ by 0.65 eV or more, the measured difference was typically a third of that, so a ranking of metals is the calculation's, and may not hold in real contacts. The 25 electron barriers that were calculated at 0.6 eV or less, with 1.5 eV or more for holes, were 0.5 eV too low on average. About a fifth of the library was added after this comparison: most of its magnets, ordered alloys and semimetals, every crystal of over 24 atoms, and those with Pr, Nd or a noble gas. Eleven electron barriers with those metals, seven of them Cr's, were then 0.77 eV off, or 0.43 without Cr on BN, which was 2.2 eV too low. Three more were stopped unfinished.", "properties": {"electron barrier": {"bar": "missed, with an error in a change of substrate of 0.63 eV, against a bar of 0.40 and 1.31 for predicting no change", "least_change_taken_as_resolved": "0.65 eV"}, "hole barrier": {"bar": "missed, with an error in a change of substrate of 0.80 eV, against a bar of 0.40 and 1.71 for predicting no change", "least_change_taken_as_resolved": "0.8 eV"}}, "failed": {"a barrier's change between two metals on one substrate": "an error of 0.44 eV, against a bar of 0.40 and 0.38 for predicting no change", "work of separation": "an error in a change of 1.04 J/m², against a bar of 0.45 and 0.54 for predicting no change"}}, "known_limit": "Against measurements of liquid metals on crystals with a gap, this method's works of separation did worse than predicting no change. They are those of ideal, clean faces, and can be many times the measured ones, above all on diamond, SiC and nitrides. Our DFT code often warns that a k-mesh, which is shifted off Γ, lacks the crystal's symmetry. For 107 bulk crystals with that warning, the HSE06 gaps were within 0.1 eV of VASP's. Its effect on the slabs is untested.", "warnings": ["Nothing tests how far the two crystals would react in time, or whether this interface could be grown. Other faces, endings or oxygen contents can give very different values."], "caution": "Some of these results are doubtful; see the notes after them.", "substrate": {"formula": "GeTe", "space_group": "R3m", "lattice_lengths_A": [4.177, 4.177, 10.751], "face": "(11-20)", "cells_in_the_ending": 1, "outer_planes_before_relaxing": "GeTe, GeTe at 2.1 Å", "on_the_relaxed_bare_face": "each element's outermost atom lies at a depth of 0.0 Å for Te and 0.2 Å for Ge", "hse06_gap_eV": 0.6, "r2scan_rvv10_gap_without_spin_orbit_coupling_eV": 0.55, "spin_orbit_coupling_included": true, "bare_ionisation_energy_eV": 4.68, "bare_electron_affinity_eV": 4.08}, "film": {"formula": "LiTl", "space_group": "Pm-3m", "lattice_lengths_A": [3.43, 3.43, 3.43], "face": "(110)", "cells_in_the_ending": 1, "outer_planes_before_relaxing": "LiTl, LiTl at 2.4 Å", "on_the_relaxed_bare_face": "each element's outermost atom lies at a depth of 0.0 Å for Li and 0.1 Å for Tl", "note": "The lattice lengths are the unstrained crystal's, and the bare levels the strained film's.", "bare_work_function_eV": 3.6}, "fit": "3 cells of LiTl(110) on 2 of GeTe(11-20), with [1-11] along [2-201], in 51.9 Å² and 74 atoms; the film is strained by +4.5% and −0.6% in the plane and −0.4% along its normal", "values": {"electron_barrier_eV": 0.42, "hole_barrier_eV": 0.18, "work_of_separation_J_per_m2": 0.89, "shortest_distance_across_A": 2.7, "interface_dipole_eV": -0.9}, "standard_errors": {}, "definitions": {"electron_barrier_eV": "The substrate's conduction edge less the Fermi level.", "hole_barrier_eV": "The Fermi level less the substrate's valence edge.", "work_of_separation_J_per_m2": "The energy to part the interface into two relaxed slabs, with the film still strained.", "shortest_distance_across_A": "The shortest distance between an atom of the substrate and one of the film.", "interface_dipole_eV": "How far joining raises the film's levels against the substrate's, from where a common vacuum level puts them."}, "search": ["the learned potential PET-MAD, with D3's dispersion, relaxed 32 placings, and has a work of separation of 0.93 J/m² for this one", "GeTe ends, before relaxing and in one cell of its face, in GeTe, GeTe at 2.1 Å", "LiTl ends, before relaxing and in one cell of its face, in LiTl, LiTl at 2.4 Å"], "other_endings": [], "bonding": "shortest distance across 2.70 Å (Li–Ge, the film's atom first); contacts within 1.17 times their covalent radii and 0.7 Å of both atoms' shortest: Li–Ge 3.9 per nm² at 2.70–2.87 Å, Tl–Ge 1.9 per nm² at 2.80 Å, Li–Te 7.7 per nm² at 2.84–2.91 Å, Tl–Te 3.9 per nm² at 3.19–3.22 Å", "structure": {"cell_A": [[0.281, 6.002, 0.0], [-8.639, 0.0, 0.0], [0.0, 0.0, 46.08]], "symbols": "Ge Te Ge Te Ge Te Ge Te Ge Te Ge Te Ge Te Ge Te Ge Te Ge Te Ge Te Ge Te Ge Te Ge Te Ge Te Ge Te Ge Te Ge Te Ge Te Ge Te Ge Te Ge Te Li Tl Li Tl Li Tl Li Tl Li Tl Li Tl Li Tl Li Tl Li Tl Li Tl Li Tl Li Tl Li Tl Li Tl Li Tl", "substrate_atoms": 44, "positions_from_the_learned_potential_A": [[-0.3, 0.07, 6.8], [-0.21, 2.76, 6.53], [-2.24, 2.94, 8.41], [-2.24, 5.78, 8.6], [-0.09, 0.08, 10.88], [-0.18, 2.79, 10.8], [-2.04, 2.99, 12.86], [-2.19, 5.79, 12.86], [0.26, 5.99, 14.95], [-0.17, 2.79, 14.95], [-2.04, 2.99, 17.04], [-2.19, 5.79, 17.04], [0.26, 5.99, 19.13], [-0.17, 2.79, 19.13], [-2.04, 2.99, 21.21], [-2.19, 5.79, 21.21], [0.25, 5.98, 23.34], [-0.16, 2.79, 23.31], [-2.16, 2.95, 25.39], [-2.15, 5.8, 25.48], [0.13, 5.86, 27.36], [-0.24, 2.64, 27.45], [-4.62, 0.07, 6.8], [-4.53, 2.76, 6.53], [-6.56, 2.94, 8.41], [-6.56, 5.78, 8.6], [-4.41, 0.08, 10.88], [-4.5, 2.79, 10.8], [-6.36, 2.99, 12.86], [-6.51, 5.79, 12.86], [-4.06, 5.99, 14.95], [-4.49, 2.79, 14.95], [-6.36, 2.99, 17.04], [-6.51, 5.79, 17.04], [-4.06, 5.99, 19.13], [-4.49, 2.79, 19.13], [-6.36, 2.99, 21.21], [-6.51, 5.79, 21.21], [-4.34, 0.0, 23.29], [-4.48, 2.8, 23.32], [-6.46, 2.98, 25.38], [-6.52, 5.77, 25.44], [-4.19, 0.28, 27.64], [-4.44, 2.97, 27.4], [-5.33, 5.11, 39.55], [-5.46, 2.11, 39.44], [-4.07, 1.12, 37.01], [-7.0, 0.12, 37.19], [-5.32, 5.12, 34.72], [-5.46, 2.12, 34.72], [-3.96, 1.12, 32.42], [-6.99, 0.09, 32.4], [-5.36, 4.88, 29.42], [-5.53, 1.89, 30.17], [-8.39, 1.11, 39.55], [-8.25, 4.11, 39.44], [-6.85, 3.12, 37.01], [-1.14, 2.12, 37.19], [-8.38, 1.12, 34.72], [-8.24, 4.12, 34.72], [-6.88, 3.11, 32.4], [-1.17, 2.13, 32.22], [-8.38, 1.23, 29.86], [-8.14, 4.31, 30.08], [-2.54, 3.11, 39.55], [-2.68, 0.11, 39.44], [-1.0, 5.12, 37.01], [-3.93, 4.12, 37.19], [-2.53, 3.12, 34.72], [-2.67, 0.12, 34.72], [-1.1, 5.11, 32.38], [-3.96, 4.12, 32.09], [-2.36, 3.01, 29.4], [-2.61, 0.04, 29.99]], "relaxed_positions_A": [[-0.3, 0.07, 6.8], [-0.21, 2.76, 6.53], [-2.24, 2.94, 8.41], [-2.24, 5.78, 8.6], [-0.09, 0.08, 10.88], [-0.18, 2.79, 10.8], [-2.04, 2.99, 12.86], [-2.19, 5.79, 12.86], [0.26, 5.99, 14.95], [-0.17, 2.79, 14.95], [-2.04, 2.99, 17.04], [-2.19, 5.79, 17.04], [0.26, 5.99, 19.13], [-0.17, 2.79, 19.13], [-2.04, 2.99, 21.21], [-2.19, 5.79, 21.21], [0.26, 5.98, 23.35], [-0.16, 2.8, 23.3], [-2.14, 2.99, 25.36], [-2.16, 5.82, 25.41], [0.15, 5.85, 27.37], [-0.25, 2.66, 27.45], [-4.62, 0.07, 6.8], [-4.53, 2.76, 6.53], [-6.56, 2.94, 8.41], [-6.56, 5.78, 8.6], [-4.41, 0.08, 10.88], [-4.5, 2.79, 10.8], [-6.36, 2.99, 12.86], [-6.51, 5.79, 12.86], [-4.06, 5.99, 14.95], [-4.49, 2.79, 14.95], [-6.36, 2.99, 17.04], [-6.51, 5.79, 17.04], [-4.06, 5.99, 19.13], [-4.49, 2.79, 19.13], [-6.36, 2.99, 21.21], [-6.51, 5.79, 21.21], [-4.35, 0.0, 23.28], [-4.48, 2.79, 23.31], [-6.44, 2.99, 25.36], [-6.5, 5.78, 25.44], [-4.08, 0.32, 27.7], [-4.44, 3.0, 27.39], [-5.38, 5.03, 39.55], [-5.52, 2.02, 39.44], [-4.12, 1.03, 37.01], [-7.05, 0.03, 37.19], [-5.37, 5.03, 34.72], [-5.51, 2.03, 34.72], [-3.98, 1.09, 32.41], [-7.01, 0.07, 32.45], [-5.37, 4.9, 29.38], [-5.51, 1.87, 30.17], [-8.45, 1.02, 39.55], [-8.3, 4.02, 39.44], [-6.91, 3.03, 37.01], [-1.2, 2.03, 37.19], [-8.44, 1.03, 34.72], [-8.3, 4.03, 34.72], [-6.9, 3.08, 32.37], [-1.16, 2.06, 32.23], [-8.35, 1.23, 29.84], [-8.13, 4.33, 30.1], [-2.6, 3.03, 39.55], [-2.73, 0.02, 39.44], [-1.05, 5.03, 37.01], [-3.98, 4.03, 37.19], [-2.59, 3.03, 34.72], [-2.73, 0.03, 34.72], [-1.09, 5.05, 32.39], [-3.99, 4.14, 32.13], [-2.37, 2.99, 29.4], [-2.57, 0.02, 30.04]], "largest_force_eV_per_A": 0.018}, "notes_on_the_results": {"warnings": ["The comparison with measurements had no search of the whole zone, and took every spin–orbit shift from r²SCAN, so it doesn't test how the edges of GeTe are found here."]}, "run_times": ["structure search with the learned potential PET-MAD and D3 (74 atoms): 105 s on 16 vCPUs (Intel Xeon).", "r²SCAN+rVV10 potentials and edges of a bulk crystal in our DFT code (2 atoms): 11 s on 16 vCPUs (AMD EPYC).", "HSE06 band edges of a bulk crystal in our DFT code (2 atoms): 11 s on 16 vCPUs (AMD EPYC).", "r²SCAN+rVV10 relaxation of a slab in our DFT code, 3 runs (30 to 74 atoms): 33 to 205 s each on 16 vCPUs (Intel Xeon).", "r²SCAN+rVV10 single point of a slab in our DFT code, 3 runs (30 to 74 atoms): 24 to 133 s each on 16 vCPUs (AMD EPYC, Intel Xeon).", "HSE06 band edges of GeTe, at listed points and over the zone, in our DFT code (2 atoms): 11 s on 16 vCPUs (AMD EPYC).", "HSE06 band edges of GeTe over the zone, without and with spin–orbit coupling, each started from r²SCAN, in our DFT code (2 atoms): 110 s on 16 vCPUs (Intel Xeon)."]}